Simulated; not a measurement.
{"property": "ideal shear strength", "host": "Co", "host_structure": "hcp", "load": "shear on (0 0 0 1) along [1 -1 0 0]", "hydrostatic_pressure_GPa": -2, "series": ["The ideal strength of hcp Co in shear on (0 0 0 1) along [1 -1 0 0], by pressure"], "definition": "The crystal's (0 0 0 1) planes, whose normal is z, are sheared evenly towards [1 -1 0 0], which is x, with its atoms and the other five stresses relaxed. The pressure, which is negative in tension, is applied first and kept. Strains are from that state, and stresses are beyond it. The ideal strength is the first peak of the true stress against the engineering strain, along a path that keeps the cell's periodicity and the symmetry that the load leaves. It is an upper bound for a crystal with no defects, and real ones usually fail far below it.", "method": "PBEsol, r²SCAN and RPBE each relaxed the crystal and followed its own path, in VASP 6.6.1 (a patched build), in a cell of 2 atoms with 17,496 k-points and Methfessel–Paxton smearing of 0.16 eV. All values are from plane waves to 600 eV and the PAW dataset Co_sv_GW. Stresses were corrected for the basis's Pulay stress. An optimiser of ours relaxed whatever the load's symmetry leaves free, until what was left should change the stress by about 1% or 0.02 GPa, though a point, even the peak, can be some 6% high where the crystal is about to give way. The highest point was then nudged, within that symmetry, and relaxed again more tightly. A fall of under 2% or 0.12 GPa isn't counted as a peak. The peak is the highest calculated point, so its strain can be off by half a step, and its stress can be about 2% low. The runs had collinear spin, from a ferromagnetic start. PBEsol's path was tested near its highest stress, and further back if it was unstable there. The test took the phonons by finite displacements (Phonopy), at the 8 wavevectors of a supercell of 16 atoms with 500 k-points, and long waves in every direction from the elastic constants under that stress. It misses instabilities at other wavevectors, and any that has healed by that strain. Wavevectors are in the conventional cell's reciprocal vectors. There is no spin–orbit coupling, zero-point motion or temperature.", "known_errors": "Values of this sort haven't been checked against measurements. In a sample of cases, a finer k-mesh with less smearing moved most peaks by under 1%, but several metals' by up to 7%. Where a curve pauses, the mesh can also decide whether that pause counts as the first peak, and so change the value severalfold. Single points in a second code, our DFT code, on the same structures gave most peak stresses within 2%, and all over 1 GPa within 6%. A metal's first slope is less certain than its peak. r²SCAN overstates ferromagnetic metals' moments, so PBEsol is the main method here.", "doubts": ["r²SCAN wrongly puts hcp Co 33 meV an atom above fcc, and in it the basal planes gain about 4 meV an atom by pairing up, even with no load. Where the load's symmetry allows, its path falls into that form, so an early peak of its own is probably the functional's fault."], "peak_stress_GPa": {"PBEsol": 7.61, "r2SCAN": 3.56, "RPBE": 5.17}, "agreement": "The methods span 4.05 GPa, or 74% of their mean size.", "strain_at_the_peak_percent": {"PBEsol": 9.3, "r2SCAN": 8.8, "RPBE": 8.8}, "how_the_path_ends": {"PBEsol, r2SCAN and RPBE": "The stress passes through a smooth peak."}, "earlier_instability": "In PBEsol no tested phonon or long wave is clearly unstable at a strain of 8.8%, where the stress is 99% of its highest.", "unstrained_crystal": {"space_group": "P6_3/mmc (194)", "conventional_cell_to_which_the_indices_refer": {"PBEsol": {"a_ang": 2.464, "c_ang": 3.98, "gamma": 120.0}, "r2SCAN": {"a_ang": 2.476, "c_ang": 4.027, "gamma": 120.0}, "RPBE": {"a_ang": 2.525, "c_ang": 4.086, "gamma": 120.0}}, "structure_PBEsol": {"cell_ang": [[2.134, 1.232, 0.0], [-2.134, 1.232, 0.0], [0.0, 0.0, 3.981]], "atoms_ang": ["Co -0.711 1.232 0.995", "Co 0.711 1.232 2.986"]}}, "path_PBEsol": {"columns": ["strain_percent", "stress_GPa", "enthalpy_meV_per_atom", "volume_change_percent", "strain_along_z_percent", "the_Co–Co_bond_that_stretches_most_ang", "moment_muB_per_cell"], "rows": ["0.0 | 0.0 | 0.0 | 0.0 | 0.0 | 2.447 | 3.16", "1.4 | 1.54 | 0.7 | 0.0 | 0.0 | 2.463 | 3.16", "3.5 | 3.76 | 4.3 | 0.0 | 0.1 | 2.493 | 3.16", "7.0 | 6.79 | 16.7 | 0.2 | 0.3 | 2.56 | 3.17", "8.8 | 7.54 | 25.0 | 0.4 | 0.5 | 2.609 | 3.18", "9.3 | 7.61 | 27.8 | 0.4 | 0.5 | 2.627 | 3.18", "10.5 | 7.37 | 33.8 | 0.6 | 0.6 | 2.671 | 3.19", "14.0 | 3.96 | 47.8 | 0.9 | 0.5 | 2.811 | 3.24"]}, "tests_of_stability_PBEsol": {"columns": ["strain_percent", "lowest_phonon", "stiffness_of_the_softest_long_wave_GPa"], "rows": ["8.8 | 1.59 THz at q = (0, 0, 0.5) | 27.9"]}, "path_r2SCAN_strain_percent_and_stress_GPa": "0.0 0.0; 1.4 1.24; 2.4 1.45; 3.5 1.97; 5.2 2.78; 6.1 3.1; 7.0 3.36; 7.9 3.52; 8.8 3.56; 9.2 3.55; 9.6 3.43", "path_RPBE_strain_percent_and_stress_GPa": "0.0 0.0; 1.4 1.23; 3.5 2.98; 5.2 4.25; 6.1 4.71; 7.0 5.06; 8.8 5.17; 9.6 5.06; 10.5 4.73", "at_the_highest_stress_PBEsol": {"space_group": "C2/m (12)", "stresses_xx_yy_zz_yz_xz_xy_GPa_tension_positive": [-0.02, -0.01, 0.0, 0.0, 7.61, 0.0], "bonds_in_the_cell_with_their_lengths_unstrained_and_here_ang": ["1 Co–Co: 2.45 to 2.63", "2 Co–Co: 2.45 to 2.47", "2 Co–Co: 2.46 to 2.48", "4 Co–Co: 2.46 to 2.45", "2 Co–Co: 2.45 to 2.41", "1 Co–Co: 2.45 to 2.38"], "structure": {"cell_ang": [[2.116, 1.242, 0.0], [-2.116, 1.242, 0.0], [0.371, 0.0, 4.001]], "atoms_ang": ["Co -0.656 1.242 0.992", "Co 1.027 1.242 3.009"]}}, "run_times": ["PBEsol relaxation of the crystal, in VASP, 2 runs (2 atoms): 159 to 621 s each on 16 vCPUs (AMD EPYC).", "PBEsol relaxations along the path, in VASP, 8 runs (2 atoms): 1,462 to 5,651 s each on 16 vCPUs (AMD EPYC, Intel Xeon).", "PBEsol phonons and stiffness of the unstrained crystal, in VASP (36 atoms): 15,939 s on 32 vCPUs (Intel Xeon).", "PBEsol phonons and stiffness of the strained crystal, in VASP (16 atoms): 14,876 s on 32 vCPUs (AMD EPYC).", "r²SCAN relaxation of the crystal, in VASP (2 atoms): 490 s on 16 vCPUs (AMD EPYC).", "r²SCAN relaxations along the path, in VASP, 12 runs (2 atoms): 1,703 to 15,958 s each on 16 vCPUs (AMD EPYC).", "RPBE relaxation of the crystal, in VASP (2 atoms): 309 s on 16 vCPUs (AMD EPYC).", "RPBE relaxations along the path, in VASP, 8 runs (2 atoms): 1,726 to 6,217 s each on 16 vCPUs (AMD EPYC, Intel Xeon)."]}